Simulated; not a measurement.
{"subject": "Segregation of Ag to the Σ13 (431)[-111] symmetric tilt boundary of Cu (fcc)", "series": ["Guests at the Σ13 (431)[-111] symmetric tilt boundary of Cu (fcc), in which the guest changes", "Ag at the grain boundaries of Cu (fcc), in which the boundary changes", "Ag at the Σ13 (431)[-111] symmetric tilt boundary of fcc metals, in which the host changes"], "method": "Plane-wave PAW r²SCAN, at a cutoff of 450 eV, with no spin–orbit coupling, zero-point energy or entropy. The periodic cell has 204 sites and one guest for every 0.98 nm² of the boundary, 9.8 Å from its images. Its size is fixed, and its second boundary, whose atoms are held, is 12.2 Å away. The learned potential PET-MAD proposed forms at the boundary from 27 starts. r²SCAN relaxed 7 of those forms, mostly the likeliest to be lowest. The perfect crystal, in a cell of 108 sites, was searched likewise. The starts had the guest both on sites and in holes, and an atom that it replaces goes to the perfect crystal. A guest beside a vacancy wasn't tried, and a large one may lie lower there. Relaxations ran to 0.015 eV/Å, looser than the program's default, on 4 k-points with a Gaussian smearing of 0.25 eV. Each energy is a single point on 25 k-points, at a smearing of 0.15 eV, with a search for lower electronic states, extrapolated to no smearing. In those the program solves a few k-points and interpolates to the rest, which isn't its default, and the search's trials take a coarser mesh. The other cells' meshes are about as dense. The other methods are such single points on r²SCAN's lowest structures, scaled to their own volume of Cu: PBEsol (360 eV, lengths × 0.9964) and RPBE (360 eV, lengths × 1.0269). Neighbours are an element's atoms up to 1.25 times as far as its nearest. A segregation energy is a form's energy less that of the guest's lowest form in the perfect crystal, so a negative one means that the boundary binds it. Whether the guest would dissolve or precipitate isn't tested.", "known_errors": "In our tests on 14 cases in metals, twice the area moved the lowest segregation energy by 0.04 eV on average (6% of the mean size, and at most 0.20 eV), and the change in the work of separation by 0.05 eV on average (5% of the mean size, and at most 0.39 eV). Harder searches on other potentials found a form over 0.05 eV lower, in the bulk or at the boundary, in none of 40 random cases, and on the faces in 1 of 40.", "lab_check": "This sort missed its lab check, of segregation energies in metals. Differences between guests' enthalpies in one metal were off by 0.43 eV, or 139% of their measured size. The median of three of our higher-energy boundaries stood for a polycrystal. Ours is the lowest site's energy at 0 K, while a measurement is made hot, and averages over many sites.", "clean_boundary": {"method": "r²SCAN", "crystal": "fcc", "sigma": 13, "disorientation_deg": 27.8, "energy_J_m2": 0.94, "excess_volume_A": 0.28, "work_of_separation_J_m2": 2.81, "roomiest_hole_radius_A": 1.92, "roomiest_hole_radius_in_the_bulk_A": 1.79, "repeat_in_coincidence_cells": 1, "found_by": "A search of 692 trials on interatomic potentials, ranked by the learned PET-MAD, varied the grains' slide, the boundary's number of atoms and its repeat, at the crystal's composition. r²SCAN relaxed the lowest candidates, and this is the lowest of those that ended soundly, or the simplest that ties with it. Another form lies within 3% of its energy."}, "in_the_perfect_crystal": [{"form": "in place of Cu", "r²SCAN": {"site_without_the_guest": {"neighbours": "12 Cu at a mean 2.53 Å", "Voronoi_volume_A3": 11.4}, "guest_to_neighbours_A": {"Cu": [2.59, 2.59, 2.59, 2.59, 2.59, 2.59, 2.59, 2.59, 2.59, 2.59, 2.59, 2.59]}, "guest_Voronoi_volume_A3": 12.3, "largest_move_of_the_host_A": 0.06, "guest_Bader_charge_e": -0.17}}], "at_the_boundary": [{"form": "in place of Cu, on the plane (the roomiest site)", "such_places_per_nm2": 3.07, "r²SCAN": {"site_without_the_guest": {"neighbours": "13 Cu at a mean 2.74 Å", "Voronoi_volume_A3": 13.7}, "guest_to_neighbours_A": {"Cu": [2.59, 2.6, 2.63, 2.64, 2.67, 2.67, 2.7, 2.71, 2.72, 3.11, 3.11, 3.13, 3.13, 3.22]}, "guest_Voronoi_volume_A3": 14.7, "largest_move_of_the_host_A": 0.15, "guest_Bader_charge_e": -0.07, "segregation_energy_eV": -0.64}}, {"form": "in place of Cu, on the plane", "such_places_per_nm2": 3.07, "r²SCAN": {"site_without_the_guest": {"neighbours": "13 Cu at a mean 2.66 Å", "Voronoi_volume_A3": 12.8}, "guest_to_neighbours_A": {"Cu": [2.51, 2.59, 2.64, 2.65, 2.7, 2.7, 2.71, 2.72, 2.73, 2.84, 2.84, 2.84, 2.85]}, "guest_Voronoi_volume_A3": 13.8, "largest_move_of_the_host_A": 0.17, "guest_Bader_charge_e": -0.1, "segregation_energy_eV": -0.5}}, {"form": "in place of Cu, 1.6 Å from the plane", "such_places_per_nm2": 6.14, "r²SCAN": {"site_without_the_guest": {"neighbours": "11 Cu at a mean 2.56 Å", "Voronoi_volume_A3": 12.3}, "guest_to_neighbours_A": {"Cu": [2.52, 2.57, 2.6, 2.65, 2.7, 2.72, 2.73, 2.73, 2.79, 2.8, 2.89, 2.99, 3.0]}, "guest_Voronoi_volume_A3": 14.2, "largest_move_of_the_host_A": 0.53, "guest_Bader_charge_e": -0.09, "segregation_energy_eV": -0.46}}, {"form": "on a site of Cu, whose atom it has pushed into a hole, on the plane", "such_places_per_nm2": 3.07, "r²SCAN": {"site_without_the_guest": {"neighbours": "13 Cu at a mean 2.66 Å", "Voronoi_volume_A3": 12.8}, "guest_to_neighbours_A": {"Cu": [2.51, 2.6, 2.66, 2.66, 2.69, 2.69, 2.72, 2.72, 2.73, 2.84, 2.85, 2.87, 2.87]}, "guest_Voronoi_volume_A3": 14.0, "largest_move_of_the_host_but_for_the_pushed_atom_A": 1.15, "guest_Bader_charge_e": -0.1, "segregation_energy_eV": -0.42}}, {"form": "on a site of Cu, whose atom it has pushed into a hole, 1.6 Å from the plane", "such_places_per_nm2": 6.14, "r²SCAN": {"site_without_the_guest": {"neighbours": "11 Cu at a mean 2.56 Å", "Voronoi_volume_A3": 12.3}, "guest_off_that_site_A": 0.34, "guest_to_neighbours_A": {"Cu": [2.52, 2.59, 2.62, 2.66, 2.69, 2.69, 2.75, 2.75, 2.79, 2.85, 2.95, 2.96, 2.98]}, "guest_Voronoi_volume_A3": 14.2, "largest_move_of_the_host_but_for_the_pushed_atom_A": 1.12, "guest_Bader_charge_e": -0.09, "segregation_energy_eV": -0.37}}, {"form": "in place of Cu, 1.3 Å from the plane", "such_places_per_nm2": 6.14, "r²SCAN": {"site_without_the_guest": {"neighbours": "12 Cu at a mean 2.56 Å", "Voronoi_volume_A3": 11.8}, "guest_to_neighbours_A": {"Cu": [2.54, 2.58, 2.58, 2.6, 2.6, 2.64, 2.68, 2.68, 2.71, 2.72, 2.74, 2.93]}, "guest_Voronoi_volume_A3": 13.5, "largest_move_of_the_host_A": 0.56, "guest_Bader_charge_e": -0.14, "segregation_energy_eV": -0.27}}, {"form": "in place of Cu, 3.5 Å from the plane (the tightest site)", "such_places_per_nm2": 6.14, "r²SCAN": {"site_without_the_guest": {"neighbours": "12 Cu at a mean 2.52 Å", "Voronoi_volume_A3": 11.3}, "guest_to_neighbours_A": {"Cu": [2.5, 2.56, 2.56, 2.57, 2.58, 2.58, 2.59, 2.6, 2.61, 2.63, 2.66, 2.68]}, "guest_Voronoi_volume_A3": 12.3, "largest_move_of_the_host_A": 0.12, "guest_Bader_charge_e": -0.18, "segregation_energy_eV": 0.04}}], "lowest_form": {"segregation_energy_eV": {"r²SCAN": -0.64, "PBEsol": -0.61, "RPBE": -0.53}, "agreement": "The methods agree on the sign. In r²SCAN, PBEsol and RPBE the boundary binds the guest. They span 0.11 eV, or 17% of the largest."}, "cohesion": {"method": "The cell is parted at the weakest cut that was found for the clean boundary (others may be as weak) by 13 Å of vacuum, with a dipole correction, and relaxed. The change in the work of separation is the guest's energy on the faces less that in its lowest form at the boundary (Rice and Wang's measure), so a positive one strengthens it and a negative one embrittles it. This is ideal brittle parting, with no plasticity, and it matters only as far as the guest gathers there. r²SCAN relaxed 4 of the potential's forms on the faces.", "lab_check": "This sort passed its lab check, of the sign of a guest's effect on cohesion in metals. Most of those measurements are loose, and the size of the change is unchecked.", "with_the_guest_in_its_lowest_form_on_or_just_under_either_face": {"form": "added, 0.6 Å beyond the outermost plane of a face", "r²SCAN": {"guest_to_neighbours_A": {"Cu": [2.6, 2.63, 2.64, 2.65, 2.65, 2.66]}, "largest_move_of_the_host_A": 0.06, "guest_Bader_charge_e": -0.06, "change_in_work_function_eV": -0.09, "segregation_energy_eV": -0.86}, "change_in_work_of_separation_eV_per_guest": {"r²SCAN": -0.22, "PBEsol": -0.17, "RPBE": -0.23}, "at_this_coverage": {"r²SCAN": {"J_m2": -0.04, "percent_of_the_clean_work": -1.3}}, "agreement": "The methods agree on the sign. In r²SCAN, PBEsol and RPBE it lowers the work of separation of the boundary. They span 0.06 eV, or 26% of the largest."}, "with_the_guest_left_where_that_cut_finds_it": {"form": "in place of Cu, 0.5 Å beneath the outermost plane of a face, though open to the vacuum", "r²SCAN": {"site_without_the_guest": {"neighbours": "9 Cu at a mean 2.51 Å"}, "guest_off_that_site_A": 0.45, "guest_to_neighbours_A": {"Cu": [2.58, 2.58, 2.6, 2.61, 2.62, 2.62, 2.89, 2.89, 2.9]}, "largest_move_of_the_host_A": 0.1, "guest_Bader_charge_e": -0.09, "change_in_work_function_eV": -0.01, "segregation_energy_eV": -0.58}, "change_in_work_of_separation_eV_per_guest": {"r²SCAN": 0.06, "PBEsol": 0.08, "RPBE": 0.03}, "at_this_coverage": {"r²SCAN": {"J_m2": 0.01, "percent_of_the_clean_work": 0.3}}, "agreement": "In r²SCAN and PBEsol it raises the work of this parting, which isn't the easiest. In RPBE the value is within 0.05 eV of zero. They span 0.05 eV, or 62% of the largest."}}, "structure": {"about": "The lowest form at the boundary, relaxed in r²SCAN, in Å, from the guest outwards. The boundary is normal to z.", "cell": [[8.258, 5.263, 0.0], [-2.064, 10.526, 0.0], [0.0, 0.0, 24.396]], "atoms": "Ag 0.00 0.00 0.00; Cu -2.36 -1.07 0.02; Cu -0.26 -2.59 0.01; Cu -0.27 2.24 -1.36; Cu -0.27 2.23 1.38; Cu 1.91 0.87 -1.64; Cu 1.91 0.86 1.66; Cu -2.30 1.40 0.00; Cu 1.85 -1.59 -1.16; Cu 1.84 -1.60 1.19; Cu -0.26 -1.98 -2.39; Cu -0.19 0.45 -3.07; Cu -0.20 0.44 3.09; Cu -0.27 -1.98 2.41; Cu -2.28 -0.52 -2.20; Cu -2.30 -0.53 2.24; Cu 1.80 2.73 0.01; Cu -2.31 1.86 -2.75; Cu -2.31 1.85 2.77; Cu 1.83 -0.95 -3.51; Cu 1.82 -0.96 3.53; Cu -2.33 -3.09 -1.33; Cu -2.33 -3.10 1.34; Cu 3.98 -1.06 0.02; Cu 3.92 1.36 0.00; Cu -0.19 4.22 0.02; Cu 1.86 -3.90 0.00; Cu 1.78 3.29 -2.41; Cu 1.77 3.29 2.43; Cu 3.92 -0.51 -2.20; Cu -2.33 3.71 -1.16; Cu 3.91 -0.51 2.24; Cu -2.34 3.70 1.18; Cu -4.31 0.84 -1.57; Cu -4.31 0.83 1.58; Cu -0.18 -4.42 -1.62; Cu -0.19 -4.43 1.63; Cu 1.83 -3.41 -2.76; Cu 1.83 -3.42 2.78; Cu 1.84 1.47 -4.15; Cu -0.24 2.86 -3.82; Cu 1.84 1.46 4.17; Cu -0.25 2.85 3.85; Cu -2.30 -2.41 -3.81; Cu -0.23 -1.37 -4.86; Cu -2.30 -2.41 3.83; Cu -0.24 -1.38 4.88; Cu -2.27 0.06 -4.56; Cu -2.28 0.05 4.58; Cu 3.90 1.86 -2.77; Cu 3.88 -3.10 -1.31; Cu 3.90 1.85 2.79; Cu 3.88 -3.12 1.33; Cu -4.37 2.75 0.01; Cu -0.22 4.76 -2.21; Cu -0.23 4.75 2.24; Cu 3.83 3.67 1.19; Cu 3.83 3.68 -1.16; Cu -2.03 -5.24 -0.01; Cu -0.22 -3.80 -4.14; Cu -0.23 -3.81 4.16; Cu 2.08 5.25 -0.02; Cu -0.21 1.06 -5.57; Cu -4.36 -0.96 -3.51; Cu -0.22 1.05 5.60; Cu -4.37 -0.96 3.53; Cu 3.89 -2.41 -3.80; Cu 3.88 -2.41 3.82; Cu -2.30 4.30 -3.51; Cu 3.92 0.06 -4.56; Cu -2.31 4.30 3.54; Cu 3.91 0.05 4.59; Cu -2.25 -4.83 -3.07; Cu -2.26 -4.84 3.09; Cu -4.35 1.46 -4.13; Cu 1.83 -2.79 -5.21; Cu -4.36 1.45 4.15; Cu -2.30 2.47 -5.21; Cu 1.83 -2.80 5.23; Cu 1.85 -0.35 -5.93; Cu -2.31 2.46 5.23; Cu 1.84 -0.35 5.96; Cu 1.83 3.89 -4.87; Cu 1.83 3.89 4.89; Cu 1.88 5.70 -3.06; Cu 1.87 5.69 3.09; Cu -2.29 -1.79 -6.26; Cu -2.29 -1.79 6.28; Cu 3.90 2.47 -5.21; Cu 3.89 2.47 5.24; Cu -0.21 5.32 -4.56; Cu -0.21 5.31 4.59; Cu -0.22 3.48 -6.26; Cu 1.83 2.07 -6.63; Cu -0.23 3.47 6.29; Cu 1.83 2.07 6.65; Cu -2.28 -4.21 -5.57; Cu -0.23 -3.19 -6.62; Cu -4.35 -0.35 -5.93; Cu -2.28 -4.21 5.59; Cu -0.21 -0.76 -7.33; Cu -2.27 0.66 -6.98; Cu -0.23 -3.20 6.65; Cu -4.35 -0.35 5.95; Cu -2.28 0.65 7.00; Cu -0.21 -0.77 7.35; Cu 3.91 -1.79 -6.26; Cu 3.90 -1.79 6.28; Cu -2.34 -7.24 -2.39; Cu -2.35 -7.25 2.41; Cu 3.92 0.66 -6.98; Cu 3.92 0.65 7.00; Cu 1.83 -2.19 -7.62; Cu 1.83 -2.20 7.65; Cu -0.22 -5.61 -5.93; Cu -0.22 -5.62 5.95; Cu -4.36 2.07 -6.62; Cu -4.36 2.06 6.65; Cu -0.22 1.66 -8.06; Cu -0.22 1.66 8.08; Cu -2.30 3.07 -7.63; Cu -2.30 -6.64 -4.86; Cu -2.30 3.06 7.65; Cu -2.31 -6.65 4.88; Cu 1.85 -4.61 -6.98; Cu 1.85 -4.61 7.00; Cu 1.86 0.27 -8.39; Cu 1.86 0.27 8.41; Cu 1.85 6.32 -5.56; Cu 1.85 6.32 5.59; Cu 1.86 4.50 -7.33; Cu 1.85 4.50 7.35; Cu -2.27 -1.18 -8.67; Cu -2.27 -1.18 8.70; Cu 3.90 3.07 -7.63; Cu -2.29 -3.60 -8.05; Cu 3.89 3.07 7.65; Cu -2.29 -3.60 8.08; Cu -4.33 0.27 -8.39; Cu -4.33 0.27 8.41; Cu -0.26 -2.57 -9.12; Cu -0.26 -2.58 9.14; Cu -0.20 4.08 -8.68; Cu 3.92 -1.18 -8.67; Cu -0.21 4.08 8.70; Cu 3.92 -1.18 8.70; Cu 1.81 2.69 -9.12; Cu 1.81 2.69 9.14; Cu -2.27 -6.02 -7.33; Cu -0.20 -4.99 -8.39; Cu -2.28 -6.03 7.35; Cu -0.20 -5.00 8.41; Cu -2.27 1.27 -9.44; Cu -0.17 -0.17 -9.80; Cu -2.28 1.27 9.46; Cu -0.17 -0.17 9.82; Cu 1.84 -1.63 -9.97; Cu 3.92 1.27 -9.44; Cu 1.84 -1.63 10.00; Cu 3.92 1.27 9.46; Cu 1.85 -3.99 -9.44; Cu 1.85 -4.00 9.46; Cu -4.38 2.69 -9.12; Cu -4.39 2.69 9.14; Cu 1.84 6.93 -8.05; Cu 1.84 6.92 8.08; Cu -0.27 2.28 -10.59; Cu -2.28 3.64 -9.97; Cu -0.27 2.28 10.62; Cu -2.29 3.63 10.00; Cu 1.87 0.96 -10.87; Cu 1.87 0.96 10.89; Cu 1.89 5.10 -9.80; Cu 1.89 5.09 9.82; Cu -2.33 -2.98 -10.59; Cu -2.27 -0.57 -11.02; Cu -2.33 -2.98 10.62; Cu -2.27 -0.57 11.04; Cu 3.91 3.64 -9.97; Cu 3.91 3.63 10.00; Cu -2.24 -5.43 -9.80; Cu -2.24 -5.43 9.82; Cu 3.86 -2.98 -10.59; Cu 3.86 -2.98 10.62; Cu -0.20 -4.30 -10.87; Cu 3.92 -0.57 -11.02; Cu -0.20 -4.30 10.89; Cu 3.92 -0.57 11.04; Cu -4.33 0.96 -10.87; Cu -4.33 0.96 10.89; Cu -0.21 4.70 -11.02; Cu -0.21 4.70 11.04; Cu -0.23 0.39 -12.19; Cu 1.76 -1.06 -12.19; Cu -0.49 -2.13 -12.19; Cu -2.32 1.77 -12.19; Cu 1.57 3.13 -12.19; Cu 1.81 -3.49 -12.19; Cu 3.88 1.77 -12.19; Cu -4.43 -1.06 -12.19; Cu -2.37 4.20 -12.19; Cu -2.30 -4.87 -12.19; Cu 1.83 5.65 -12.19; Cu -2.56 -7.40 -12.19"}, "run_times": ["relaxations with the learned potential PET-MAD, which propose the guest's sites, 3 runs (108 to 204 atoms): 132 to 404 s each on 16 vCPUs (AMD EPYC, Intel Xeon).", "r²SCAN relaxation, 4 runs (108 to 109 atoms): 87 to 290 s each on 8 vCPUs (AMD EPYC).", "r²SCAN single point, with a search for lower electronic states, in the DFT code (108 atoms): 354 s on 16 vCPUs (AMD EPYC).", "r²SCAN single point, with a search for lower electronic states, in the DFT code, 2 runs (108 to 204 atoms): 40 to 66 s each on one H200.", "PBEsol stresses of the perfect crystal, for its lattice, in the DFT code (1 atoms): 4 s on 16 vCPUs (AMD EPYC).", "PBEsol single point, with a search for lower electronic states, in the DFT code, 2 runs (108 atoms): 292 to 319 s each on 8 vCPUs (AMD EPYC).", "RPBE stresses of the perfect crystal, for its lattice, in the DFT code (1 atoms): 5 s on 16 vCPUs (AMD EPYC).", "RPBE single point, with a search for lower electronic states, in the DFT code, 2 runs (108 atoms): 348 to 466 s each on 8 vCPUs (AMD EPYC).", "r²SCAN relaxation, 13 runs (204 to 205 atoms): 140 to 795 s each on 16 vCPUs (AMD EPYC, Intel Xeon).", "r²SCAN single point, with a search for lower electronic states, in the DFT code (204 atoms): 604 s on 32 vCPUs (AMD EPYC).", "r²SCAN relaxation, 6 runs (204 to 205 atoms): 13 to 25 s each on one H100.", "r²SCAN single point, with a search for lower electronic states, in the DFT code, 10 runs (204 to 205 atoms): 51 to 71 s each on one H100.", "PBEsol single point, with a search for lower electronic states, in the DFT code, 3 runs (204 to 205 atoms): 34 to 37 s each on one H100.", "PBEsol single point, with a search for lower electronic states, in the DFT code, 2 runs (204 atoms): 27 to 35 s each on one H200.", "RPBE single point, with a search for lower electronic states, in the DFT code, 3 runs (204 to 205 atoms): 34 to 41 s each on one H100.", "RPBE single point, with a search for lower electronic states, in the DFT code, 2 runs (204 atoms): 30 to 37 s each on one H200."]}